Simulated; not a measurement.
{"series": "Single impacts of He on bare W(100), along the normal, aimed at point 14 of an evenly scattered sequence", "what_changes": "the impact's energy", "about": "These values are gathered from the members' own records, and the series may have further members that aren't given here. A pair of members is compared in the methods that have both. The methods disagree on it if two put it in opposite orders, each by more than any stated margin, and it's otherwise too close to tell if one is within that margin. Signs are counted likewise. A percentage is null where the mean size is within the margin. Agreement between methods doesn't show that they're right.", "quantities": [{"quantity": "the share of its energy that the projectile takes away, in %", "methods_and_checks": ["Each value is from one trajectory of a neutral atom into a slab at rest, by Born–Oppenheimer dynamics in VASP in the functional that is named. In r²SCAN this method passed our check against measured scattering and trapping of noble gases on Pt and W, which doesn't test damage or sputtering. The periodic cells are small, which can change what leaves and the damage. Such cells were tested against much larger ones with Ar, on a learned potential. Where either cell lost an atom off its top, both lost as many in about 70%. The counts of broken bonds differed by 28% of their mean. Bonds are judged by distance."], "members": [{"member": "8 eV", "note": "In r²SCAN: The He is reflected, and keeps 7.34 eV (91.7% of its energy). Nothing else leaves within 113 fs. No bond is left broken or new.", "r²SCAN": 91.7}, {"member": "15 eV", "note": "In r²SCAN: The He is reflected, and keeps 13.78 eV (91.9% of its energy). Nothing else leaves within 97 fs. No bond is left broken or new.", "r²SCAN": 91.9}, {"member": "25 eV", "note": "In r²SCAN: The He is reflected, and keeps 22.95 eV (91.8% of its energy). Nothing else leaves within 97 fs. No bond is left broken or new.", "r²SCAN": 91.8}]}, {"quantity": "the projectile's greatest depth beneath the host's highest atom, in Å", "methods_and_checks": ["Each value is from one trajectory of a neutral atom into a slab at rest, by Born–Oppenheimer dynamics in VASP in the functional that is named. In r²SCAN this method passed our check against measured scattering and trapping of noble gases on Pt and W, which doesn't test damage or sputtering."], "members": [{"member": "8 eV", "r²SCAN": 0.19}, {"member": "15 eV", "r²SCAN": 0.41}, {"member": "25 eV", "r²SCAN": 0.56}]}, {"quantity": "the greatest kinetic energy of any of the slab's atoms, in eV", "methods_and_checks": ["Each value is from one trajectory of a neutral atom into a slab at rest, by Born–Oppenheimer dynamics in VASP in the functional that is named. In r²SCAN this method passed our check against measured scattering and trapping of noble gases on Pt and W, which doesn't test damage or sputtering."], "members": [{"member": "8 eV", "r²SCAN": 0.39}, {"member": "15 eV", "r²SCAN": 0.98}, {"member": "25 eV", "r²SCAN": 1.73}]}, {"quantity": "the potential energy at the step with the greatest force on the projectile, in eV", "methods_and_checks": ["Single points in VASP on structures from one r²SCAN trajectory for each member, counted from the slab at rest and the projectile far away. All the methods share those structures, and what an impact leaves is partly chance, so their agreement doesn't make a jump between members a trend. No such energy has been checked against a measurement."], "members": [{"member": "8 eV", "r²SCAN": 7.55, "r²SCAN+rVV10": 7.5, "PBEsol": 7.13, "RPBE": 7.96}, {"member": "15 eV", "r²SCAN": 14.26, "r²SCAN+rVV10": 14.21, "PBEsol": 13.74, "RPBE": 14.68}, {"member": "25 eV", "r²SCAN": 23.27, "r²SCAN+rVV10": 23.23, "PBEsol": 22.71, "RPBE": 23.73}], "agreement": {"margin": 0.2, "all methods": {"on_each_member's_sign": {"agree": 3, "disagree": 0}, "on_each_pair's_order": {"agree": 3, "disagree": 0}}, "r²SCAN+rVV10 against r²SCAN": {"on_each_member's_sign": {"agree": 3, "disagree": 0}, "on_each_pair's_order": {"agree": 3, "disagree": 0}, "mean_difference": -0.0467, "mean_absolute_difference_as_percent_of_the_mean_size": 0.3, "mean_absolute_difference_in_changes_between_members_as_percent_of_their_mean_size": 0.1}, "PBEsol against r²SCAN": {"on_each_member's_sign": {"agree": 3, "disagree": 0}, "on_each_pair's_order": {"agree": 3, "disagree": 0}, "mean_difference": -0.5, "mean_absolute_difference_as_percent_of_the_mean_size": 3.3, "mean_absolute_difference_in_changes_between_members_as_percent_of_their_mean_size": 0.9}, "RPBE against r²SCAN": {"on_each_member's_sign": {"agree": 3, "disagree": 0}, "on_each_pair's_order": {"agree": 3, "disagree": 0}, "mean_difference": 0.43, "mean_absolute_difference_as_percent_of_the_mean_size": 2.9, "mean_absolute_difference_in_changes_between_members_as_percent_of_their_mean_size": 0.3}}}]}